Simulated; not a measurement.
{"formula": "RaHCl", "space_group": "P4/nmm", "property": "effective masses", "method": {"name": "r²SCAN+rVV10 without spin–orbit coupling or phonons, as the bare bands' conductivity masses, averaged over each edge's carriers at 300 K", "program": "The DFT code and BoltzTraP2 26.3.1", "known_error": "In our tests against HSE06 with spin–orbit coupling, r²SCAN's mean masses were 8% off for the electrons of 12 semiconductors and 13% off for the holes of nine, which were mostly too light."}, "notes": ["A carrier's mass is the harmonic mean over directions.", "The distance to the next band is the least at one k-point, among the states within 0.1 eV of the edge.", "Spin–orbit coupling on its heavy atoms can change the masses markedly.", "Coordinates of k are in the reciprocal axes of the conventional cell.", "The remaining notes are on the crystal's structure and ground state.", "Nearly all the compounds of Ra from which the hull is built are copies of like elements' compounds, so a missing competing phase is likelier than usual.", "The gap in r²SCAN+rVV10 is typically 20 to 30% too narrow, by our tests."], "structure": {"origin_choice": 2, "cell": {"a": 4.526, "c": 7.327}, "sites": [["Ra", "2c", 0.25, 0.25, 0.2089], ["H", "2a", 0.75, 0.25, 0], ["Cl", "2c", 0.25, 0.25, 0.6563]], "relaxed_in": "r²SCAN+rVV10", "starting_structure": "a guess, made by putting other elements into another crystal's structure, with its cell estimated from like compounds, by learned potentials and a fit to DFT's volumes"}, "values": {"electron_mass_mₑ": 0.52, "electron_masses_by_direction_mₑ": {"in the ab plane": 0.46, "along c": 0.72}, "electron_density_of_states_mass_mₑ": 0.53, "effective_density_of_conduction_states_at_300_K_per_cm3": 9.6e+18, "conduction_bottom_at": "Z", "distance_to_the_next_conduction_band_eV": 0.59, "hole_mass_mₑ": 1.9, "hole_masses_by_direction_mₑ": {"in the ab plane": 6.3, "along c": 0.8}, "hole_density_of_states_mass_mₑ": 7.1, "effective_density_of_valence_states_at_300_K_per_cm3": 4.7e+20, "valence_top_at": "near k = (0.28, 0, 0.5)", "distance_to_the_next_valence_band_eV": 0.03}, "ground_state": {"method": "r²SCAN+rVV10", "program": "dft", "energy_above_hull_meV_per_atom": 0, "magnetic_order": "none"}, "run_times": {"this_property": ["r²SCAN+rVV10 single point with band energies, 2 runs (6 atoms, 64 k-points): 10 s (bands at 1 k-point) and 21 s (bands at 50 k-points) on 4 vCPUs.", "r²SCAN+rVV10 single point with band energies, 4 runs (6 atoms, 64 k-points): from 7 s to 10 s (both of those: bands at 320 k-points) on 16 vCPUs, summing to 35 s.", "BoltzTraP2, band interpolation and Boltzmann transport (6 atoms, 3 bands, 504 irreducible k-points): 5 s on 4 vCPUs (Intel Xeon).", "Together these used 12 vCPU-minutes."]}}